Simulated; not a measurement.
{"formula": "FrAgH2", "space_group": "Fd-3m", "property": "effective masses", "method": {"name": "r²SCAN without spin–orbit coupling or phonons, as the bare bands' conductivity masses, averaged over each edge's carriers at 300 K", "program": "The DFT code and BoltzTraP2 26.3.1", "known_error": "In our tests against HSE06 with spin–orbit coupling, r²SCAN's mean masses were 8% off for the electrons of 12 semiconductors and 13% off for the holes of nine, which were mostly too light."}, "notes": ["The distance to the next band is the least at one k-point, among the states within 0.1 eV of the edge.", "Spin–orbit coupling on its heavy atoms can change the masses markedly.", "Spin–orbit coupling splits a degenerate valence top, and in our tests on nine cubic crystals made the holes' density-of-states mass 1.8 times lighter.", "Coordinates of k are in the reciprocal axes of the conventional cell.", "The remaining notes are on the crystal's structure and ground state.", "Nearly all the compounds of Fr from which the hull is built are copies of like elements' compounds, so a missing competing phase is likelier than usual.", "The gap in r²SCAN is typically 20 to 30% too narrow, by our tests."], "structure": {"origin_choice": 2, "cell": {"a": 8.682}, "sites": [["Fr", "8a", 0.125, 0.125, 0.125], ["Ag", "8b", 0.375, 0.375, 0.375], ["H", "16d", 0.5, 0.5, 0.5]], "relaxed_in": "r²SCAN", "starting_structure": "a guess, made by putting other elements into another crystal's structure, with its cell estimated from like compounds, by learned potentials and a fit to DFT's volumes"}, "values": {"electron_mass_mₑ": 0.25, "electron_density_of_states_mass_mₑ": 0.24, "effective_density_of_conduction_states_at_300_K_per_cm3": 2.9e+18, "conduction_bottom_at": "Γ", "distance_to_the_next_conduction_band_eV": 1.39, "hole_mass_mₑ": 1.4, "hole_density_of_states_mass_mₑ": 8.9, "effective_density_of_valence_states_at_300_K_per_cm3": 6.6e+20, "valence_top_at": "near k = (0.42, 0, 0)", "distance_to_the_next_valence_band_eV": 0.0}, "ground_state": {"method": "r²SCAN", "program": "dft", "energy_above_hull_meV_per_atom": 11, "magnetic_order": "none"}, "notes_on_the_results": {"notes": ["The valence band comes within 0.02 eV of its top at a point near k = (0.41, 0, 0) too.", "Two bands meet at the valence top, to within 5 meV.", "The remaining notes are on the crystal's structure and ground state.", "The crystal's relaxation began in space group I4_1/amd with 8 atoms in the primitive cell, and ended within 0.03 Å of the higher symmetry of space group Fd-3m."]}, "run_times": {"this_property": ["r²SCAN single point with band energies, 2 runs (8 atoms, 75 k-points): 6 s (bands at 1 k-point) and 9 s (bands at 40 k-points) on 4 vCPUs (Intel Xeon).", "r²SCAN single point with band energies, 5 runs (8 atoms, 75 k-points): from 10 s (bands at 226 k-points) to 15 s (bands at 320 k-points) on 16 vCPUs (Intel Xeon), summing to 60 s.", "BoltzTraP2, band interpolation and Boltzmann transport (8 atoms, 4 bands, 735 irreducible k-points): 21 s on 4 vCPUs (AMD EPYC).", "Together these used 18 vCPU-minutes."]}}